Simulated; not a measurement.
{"material": "amorphous Ge₁₅Si₁₂Ga₅Te₆₈", "family": "chalcogenide glasses", "design": {"Ge": 15, "As": 0, "Sb": 0, "Si": 12, "Ga": 5, "chalcogens": {"Te": 100}}, "nominal_atomic_percent": {"Ge": 15, "Si": 12, "Ga": 5, "Te": 68.0}, "method": "One small cell of this glass, which a learned potential quenched from the melt. r²SCAN-D3 in the DFT code relaxed the atoms without spin, in a cell whose volume the potential had set, and HSE06 was run on the result. A gap lies between a cell's highest filled and lowest empty levels at Γ. The gap without tail states leaves about four orbitals per hundred atoms out of each band. The formation energy is from the elements' crystals, with no correction. The quench is many orders of magnitude faster than any real melt's, and the glass has no hydrogen or pores, so a deposited film may be denser or lighter. This composition may crystallise or unmix when it is really melted. In tests r²SCAN-D3 lowered the potential's resting cells by 20 to 75 meV/atom, so the potential's structures are approximate.", "check_against_measurements": "None of these values has been checked against measurements.", "atoms_in_the_cell": {"Ga": 4, "Ge": 12, "Si": 10, "Te": 55}, "shows_crystalline_order": false, "formation_energy_ev_per_atom": -0.001, "r2scan_gap_ev": 0.771, "r2scan_gap_without_tail_states_ev": 1.196, "hse06_gap_ev": 1.056, "hse06_gap_without_tail_states_ev": 1.574, "relaxation": {"converged": true, "steps": 33, "energy_change_ev": -2.048, "largest_force_left_ev_per_angstrom": 0.061}, "structure_from_the_learned_potential": {"cubic_cell_side_angstrom": 14.185, "positions_angstrom": {"Ga": [[13.131, 9.243, 3.744], [10.534, 1.452, 6.895], [13.37, 3.495, 4.726], [2.315, 7.96, 8.314]], "Ge": [[2.082, 4.962, 7.158], [9.185, 10.276, 6.094], [9.922, 7.758, 3.057], [2.781, 1.791, 3.512], [13.828, 2.301, 1.297], [5.95, 4.465, 12.615], [13.005, 1.63, 11.743], [8.656, 11.509, 3.943], [8.361, 5.586, 2.022], [2.12, 10.961, 0.35], [3.382, 4.289, 1.344], [10.122, 11.029, 0.896]], "Si": [[10.216, 4.225, 5.275], [2.177, 9.403, 11.835], [2.174, 10.216, 4.071], [4.958, 3.139, 9.208], [4.785, 0.393, 6.821], [12.645, 5.205, 12.948], [8.824, 9.287, 9.68], [11.797, 0.332, 10.12], [13.844, 12.361, 12.199], [10.434, 7.284, 11.67]], "Te": [[11.644, 5.056, 3.394], [6.954, 13.311, 6.583], [3.292, 7.51, 10.707], [8.505, 5.809, 6.206], [11.178, 8.598, 5.474], [8.022, 9.668, 2.145], [11.383, 12.502, 11.582], [7.418, 2.382, 13.13], [2.877, 14.018, 5.255], [8.425, 2.891, 1.501], [13.587, 13.947, 8.391], [0.08, 11.58, 4.205], [6.78, 13.337, 3.726], [10.858, 12.483, 3.047], [9.07, 9.322, 12.204], [3.55, 11.453, 12.374], [12.05, 3.709, 7.058], [1.044, 0.231, 11.699], [12.905, 7.586, 12.06], [11.875, 13.461, 6.266], [6.381, 9.512, 9.116], [2.033, 10.519, 7.936], [10.091, 5.263, 13.158], [1.899, 0.987, 1.123], [3.893, 10.524, 5.911], [3.76, 11.087, 2.324], [13.882, 12.003, 0.501], [6.275, 12.936, 0.754], [5.086, 2.621, 2.639], [4.053, 6.633, 6.833], [4.436, 6.737, 1.79], [5.608, 1.062, 10.545], [1.574, 8.431, 14.097], [3.874, 13.705, 9.022], [11.8, 1.528, 14.032], [9.06, 2.063, 4.831], [2.442, 3.383, 9.259], [9.882, 7.015, 9.217], [0.152, 10.388, 10.627], [0.167, 6.556, 7.864], [13.428, 4.015, 10.862], [13.071, 1.222, 3.589], [6.64, 6.537, 0.017], [1.721, 4.128, 4.573], [6.336, 5.058, 10.086], [8.754, 13.227, 13.934], [1.236, 7.901, 3.851], [9.619, 1.226, 9.311], [3.457, 3.91, 12.895], [11.918, 8.586, 1.491], [5.455, 2.838, 6.734], [6.664, 5.755, 4.097], [6.972, 8.896, 6.498], [0.005, 4.92, 0.772], [9.967, 11.168, 8.435]]}}, "structure_relaxed_by_dft": {"cubic_cell_side_angstrom": 14.185, "positions_angstrom": {"Ga": [[12.874, 9.721, 3.665], [10.456, 1.618, 7.223], [13.324, 3.575, 4.851], [2.422, 7.937, 8.218]], "Ge": [[2.151, 4.948, 7.243], [9.125, 10.466, 6.051], [9.776, 7.903, 2.919], [2.936, 1.827, 3.877], [13.764, 2.272, 1.55], [5.806, 4.174, 12.501], [13.226, 1.554, 11.86], [7.814, 12.183, 4.489], [8.411, 5.931, 1.337], [2.288, 10.71, 0.267], [3.135, 3.885, 1.274], [9.533, 11.204, 1.646]], "Si": [[10.488, 4.647, 5.59], [2.284, 9.146, 11.718], [1.964, 10.313, 3.974], [4.899, 2.902, 9.118], [4.991, 0.174, 6.713], [12.706, 5.15, 13.202], [9.047, 9.003, 9.591], [11.91, 0.39, 10.258], [14.083, 12.215, 12.053], [10.664, 7.071, 11.629]], "Te": [[11.834, 5.429, 3.662], [7.427, 13.617, 6.709], [3.324, 7.27, 10.575], [8.246, 5.604, 6.261], [11.048, 8.771, 5.346], [7.664, 9.518, 2.408], [11.597, 12.417, 11.569], [7.455, 2.28, 13.267], [3.04, 13.748, 5.191], [8.276, 3.162, 1.533], [13.636, 0.052, 8.433], [0.007, 11.9, 4.16], [6.274, 14.066, 2.849], [10.19, 12.948, 3.451], [9.147, 9.033, 12.129], [3.684, 11.191, 12.303], [12.206, 3.719, 7.282], [1.232, 0.137, 11.553], [13.016, 7.52, 12.456], [11.743, 13.677, 6.46], [6.612, 8.746, 9.031], [2.037, 10.509, 7.96], [10.176, 4.933, 12.925], [2.011, 1.229, 1.421], [3.763, 10.456, 5.778], [3.732, 11.019, 2.324], [14.182, 11.928, 0.373], [6.248, 12.761, 0.468], [5.246, 2.73, 2.829], [4.087, 6.553, 6.672], [4.62, 6.801, 1.409], [5.662, 0.859, 10.341], [1.81, 8.192, 14.009], [4.026, 13.423, 8.856], [12.004, 1.28, 14.125], [8.917, 2.667, 5.357], [2.423, 3.328, 9.285], [10.398, 6.89, 9.139], [0.188, 10.147, 10.589], [0.214, 6.549, 7.782], [13.744, 4.008, 11.239], [12.841, 1.307, 3.783], [6.423, 6.562, 13.511], [1.72, 4.149, 4.67], [6.419, 4.689, 9.993], [8.816, 12.704, 13.707], [0.812, 8.122, 3.608], [9.716, 1.416, 9.721], [3.274, 3.852, 12.765], [11.514, 9.429, 1.355], [5.231, 2.72, 6.638], [6.487, 6.198, 3.418], [7.253, 8.495, 6.381], [14.168, 4.868, 1.078], [9.982, 11.061, 8.502]]}}, "run_times": ["a learned potential's quench at 0.5 K/ps in LAMMPS, 4 melts to a run, 4 runs (400 atoms): 4,419 to 5,555 s each on 4 vCPUs (AMD EPYC).", "a learned potential's quench of 6 small cells in LAMMPS (81 atoms): 201 s on 4 vCPUs (AMD EPYC).", "r²SCAN-D3 relaxation, 6 runs (79 to 81 atoms): 110 to 1,562 s each on 16 vCPUs (AMD EPYC, Intel Xeon).", "r²SCAN-D3 single point, 6 runs (79 to 81 atoms): 10 to 27 s each on 16 vCPUs (AMD EPYC, Intel Xeon).", "HSE06 single point, 6 runs (79 to 81 atoms): 26 to 65 s each on 16 vCPUs (AMD EPYC)."]}